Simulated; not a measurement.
{"material": "P-62m Pd₂Si(0001) on Cmc2₁ Rb₂S₃(110)", "family": "metals on semiconductors and insulators", "design": {"substrate": "Rb2S3", "film": "Pd2Si", "fit": 1}, "method": "One abrupt interface between two stoichiometric slabs in vacuum, at 0 K, with the film strained to the substrate. Indices are on the axes of each space group's standard setting. Each crystal was relaxed beforehand in r²SCAN+rVV10 in VASP. The learned potential PET-MAD ranked its faces and endings, and with D3 chose the arrangement, and but for magnetic metals and some other magnets set the film's thinning and inner displacements and each slab's far face, which DFT holds as they are. r²SCAN+rVV10 in our DFT code (PAW, 480 eV, dipole correction) relaxed up to 6 Å on each side of the interface, and the same atoms of each slab alone, for up to three pairs of endings. The values are those of the pair with the highest work of separation less the cost of its two cuts, which is the potential's less what the bare slabs gain in DFT. Band edges are those of the unstrained bulk crystals in HSE06, plus any spin–orbit shift from r²SCAN in VASP, lined up by the atoms' potentials in each slab's middle, and followed to the interface along any field there.", "check_against_measurements": {"summary": "The barriers were compared with published measurements on 249 pairs, whatever face was measured and with a pair's two barriers related by its measured gap, and were 0.45 eV off for electrons and 0.53 for holes (root mean square), with the largest misses on wide gaps. Their differences between two substrates under one metal beat predicting none, though for electrons only narrowly without the gaps of over 5 eV, but those between two metals on one substrate didn't: they were 0.44 eV off against 0.38, though 70% of those measured at 0.2 eV or more had the right sign. The works were compared with those of 62 pairs, mostly from liquid drops on ceramics or glass and then raised by 28% (the median by which the solid metals' calculated surface energies exceed their liquids' measured surface tensions), and were 0.76 J/m² too high on average, most of all on nitrides, SiC and diamond, and their differences were worse than predicting none (1.04 against 0.54 J/m²). The dipole is unchecked. Where two metals' barriers were calculated to differ by 0.65 eV or more, the measured difference was typically a third of that, so a ranking of metals is the calculation's, and may not hold in real contacts. The 25 electron barriers that were calculated at 0.6 eV or less, with 1.5 eV or more for holes, were 0.5 eV too low on average. About a fifth of the library was added after this comparison: most of its magnets, ordered alloys and semimetals, every crystal of over 24 atoms, and those with Pr, Nd or a noble gas. Eleven electron barriers with those metals, seven of them Cr's, were then 0.77 eV off, or 0.43 without Cr on BN, which was 2.2 eV too low. Three more were stopped unfinished.", "properties": {"electron barrier": {"bar": "missed, with an error in a change of substrate of 0.63 eV, against a bar of 0.40 and 1.31 for predicting no change", "least_change_taken_as_resolved": "0.65 eV"}, "hole barrier": {"bar": "missed, with an error in a change of substrate of 0.80 eV, against a bar of 0.40 and 1.71 for predicting no change", "least_change_taken_as_resolved": "0.8 eV"}}, "failed": {"a barrier's change between two metals on one substrate": "an error of 0.44 eV, against a bar of 0.40 and 0.38 for predicting no change", "work of separation": "an error in a change of 1.04 J/m², against a bar of 0.45 and 0.54 for predicting no change"}}, "known_limit": "Against measurements of liquid metals on crystals with a gap, this method's works of separation did worse than predicting no change. They are those of ideal, clean faces, and can be many times the measured ones, above all on diamond, SiC and nitrides.", "warnings": ["Nothing tests how far the two crystals would react in time, or whether this interface could be grown. Other faces, endings or oxygen contents can give very different values."], "caution": "Some of these results are doubtful; see the notes after them.", "substrate": {"formula": "Rb2S3", "space_group": "Cmc2_1", "lattice_lengths_A": [7.463, 10.368, 7.638], "face": "(110)", "cells_in_the_ending": 1, "outer_planes_before_relaxing": "RbS, S at 1.3 Å, RbS at 2.1 Å, RbS at 3.1 Å", "on_the_relaxed_bare_face": "each element's outermost atom lies at a depth of 0.0 Å for S and 0.0 Å for Rb", "hse06_gap_eV": 2.4, "r2scan_rvv10_gap_without_spin_orbit_coupling_eV": 1.59, "spin_orbit_coupling_included": true, "bare_ionisation_energy_eV": 4.1, "bare_electron_affinity_eV": 1.7}, "film": {"formula": "Pd2Si", "space_group": "P-62m", "lattice_lengths_A": [6.466, 6.466, 3.492], "face": "(0001)", "cells_in_the_ending": 1, "outer_planes_before_relaxing": "Pd₃Si, Pd₃Si₂ at 1.7 Å", "on_the_relaxed_bare_face": "each element's outermost atom lies at a depth of 0.0 Å for Si and 0.1 Å for Pd", "note": "The lattice lengths are the unstrained crystal's, and the bare levels the strained film's.", "bare_work_function_eV": 4.67}, "fit": "4 cells of Pd₂Si(0001) on 3 of Rb₂S₃(110), with [1-210] along [1-10], in 146.4 Å² and 234 atoms; the film is strained by +2.3% and −1.2% in the plane and −0.8% along its normal", "values": {"electron_barrier_eV": 1.18, "hole_barrier_eV": 1.21, "work_of_separation_J_per_m2": 0.7, "shortest_distance_across_A": 2.21, "interface_dipole_eV": 1.78}, "standard_errors": {}, "definitions": {"electron_barrier_eV": "The substrate's conduction edge less the Fermi level.", "hole_barrier_eV": "The Fermi level less the substrate's valence edge.", "work_of_separation_J_per_m2": "The energy to part the interface into two relaxed slabs, with the film still strained.", "shortest_distance_across_A": "The shortest distance between an atom of the substrate and one of the film.", "interface_dipole_eV": "How far joining raises the film's levels against the substrate's, from where a common vacuum level puts them."}, "search": ["the learned potential PET-MAD, with D3's dispersion, relaxed 32 placings of 2 pairs of endings, and has a work of separation of 0.79 J/m² for this one", "Rb₂S₃ ends, before relaxing and in one cell of its face, in RbS, S at 1.3 Å, RbS at 2.1 Å, RbS at 3.1 Å", "Pd₂Si ends, before relaxing and in one cell of its face, in Pd₃Si, Pd₃Si₂ at 1.7 Å"], "other_endings": ["in the same DFT with Pd₂Si ending in Pd₃Si₂, Pd₃Si at 1.7 Å, which ranks 0.11 J/m² behind: electron barrier 0.96 eV, hole barrier 1.44 eV, dipole +1.87 eV and work of separation 0.59 J/m², with a bare work function of 4.53 eV for Pd₂Si and Si–S nearest across (its joined cell's furthest atom, of Rb, moved 1.08 Å)"], "bonding": "shortest distance across 2.21 Å (Si–S, the film's atom first); contacts within 1.17 times their covalent radii and 0.7 Å of both atoms' shortest: Si–S 1.4 per nm² at 2.21–2.29 Å, Pd–S 4.8 per nm² at 2.46–2.58 Å, Pd–Rb 3.4 per nm² at 3.06–3.85 Å, Si–Rb 1.4 per nm² at 3.12–3.59 Å", "structure": {"cell_A": [[6.388, 0.0, 0.0], [0.0, 22.915, 0.0], [0.0, 0.0, 44.8]], "symbols": "Rb S S Rb S S Rb S S Rb Rb S S Rb S S Rb S S Rb Rb S S Rb S S Rb S S Rb Rb S S Rb S S Rb S S Rb Rb S S Rb S S Rb S S Rb Rb S S Rb S S Rb S S Rb Rb S S Rb S S Rb S S Rb Rb S S Rb S S Rb S S Rb Rb S S Rb S S Rb S S Rb Pd Pd Pd Si Si Pd Pd Pd Si Pd Pd Pd Si Si Pd Pd Pd Si Pd Pd Pd Si Si Pd Pd Pd Si Pd Pd Pd Si Si Pd Pd Pd Si Pd Pd Pd Si Si Pd Pd Pd Si Pd Pd Pd Si Si Pd Pd Pd Si Pd Pd Pd Si Si Pd Pd Pd Si Pd Pd Pd Si Si Pd Pd Pd Si Pd Pd Pd Si Si Pd Pd Pd Si Pd Pd Pd Si Si Pd Pd Pd Si Pd Pd Pd Si Si Pd Pd Pd Si Pd Pd Pd Si Si Pd Pd Pd Si Pd Pd Pd Si Si Pd Pd Pd Si Pd Pd Pd Si Si Pd Pd Pd Si Pd Pd Pd Si Si Pd Pd Pd Si Pd Pd Pd Si Si Pd Pd Pd Si", "substrate_atoms": 90, "positions_from_the_learned_potential_A": [[0.75, 0.17, 6.98], [3.95, 0.98, 6.94], [2.84, 2.27, 8.14], [3.65, 5.79, 8.77], [0.47, 5.08, 9.0], [2.24, 1.22, 9.84], [5.45, 2.1, 9.98], [6.28, 6.23, 10.65], [4.93, 5.06, 11.74], [1.73, 3.84, 12.01], [2.93, 0.02, 12.88], [6.15, 1.25, 13.13], [4.81, 2.42, 14.22], [5.66, 5.95, 14.84], [2.49, 5.07, 15.1], [4.2, 1.25, 15.84], [1.03, 2.13, 16.1], [1.88, 6.24, 16.72], [0.54, 5.07, 17.81], [3.76, 3.84, 18.07], [4.69, 22.83, 18.76], [1.67, 1.37, 19.36], [0.1, 2.39, 20.29], [1.12, 5.89, 21.12], [4.25, 6.08, 22.07], [5.57, 1.03, 21.6], [2.28, 1.39, 22.75], [4.61, 6.71, 24.03], [1.81, 4.73, 24.25], [5.28, 3.51, 23.48], [0.75, 7.81, 6.98], [3.95, 8.62, 6.94], [2.84, 9.91, 8.14], [3.65, 13.43, 8.77], [0.47, 12.72, 9.0], [2.24, 8.86, 9.84], [5.45, 9.74, 9.98], [6.28, 13.87, 10.65], [4.93, 12.7, 11.74], [1.73, 11.48, 12.01], [2.93, 7.66, 12.88], [6.15, 8.89, 13.13], [4.81, 10.06, 14.22], [5.66, 13.59, 14.84], [2.49, 12.71, 15.1], [4.2, 8.89, 15.84], [1.03, 9.77, 16.1], [1.88, 13.87, 16.72], [0.54, 12.71, 17.81], [3.76, 11.48, 18.07], [5.04, 7.73, 18.91], [1.93, 8.88, 19.2], [0.57, 10.09, 20.21], [1.1, 13.72, 20.85], [4.13, 12.89, 21.01], [6.19, 8.87, 21.71], [2.95, 9.33, 22.5], [3.89, 13.96, 22.77], [2.5, 12.95, 24.04], [5.96, 11.62, 23.1], [0.75, 15.45, 6.98], [3.95, 16.26, 6.94], [2.84, 17.55, 8.14], [3.65, 21.07, 8.77], [0.47, 20.36, 9.0], [2.24, 16.5, 9.84], [5.45, 17.38, 9.98], [6.28, 21.51, 10.65], [4.93, 20.34, 11.74], [1.73, 19.12, 12.01], [2.93, 15.3, 12.88], [6.15, 16.53, 13.13], [4.81, 17.69, 14.22], [5.66, 21.23, 14.84], [2.49, 20.35, 15.1], [4.2, 16.53, 15.84], [1.03, 17.41, 16.1], [1.88, 21.51, 16.72], [0.54, 20.35, 17.81], [3.76, 19.12, 18.07], [4.83, 15.31, 18.79], [1.74, 16.61, 19.22], [0.26, 17.7, 20.22], [1.04, 21.24, 20.89], [4.13, 20.2, 21.15], [5.9, 16.42, 21.7], [2.76, 17.16, 22.37], [4.06, 21.42, 22.83], [2.45, 20.87, 24.11], [6.07, 19.0, 23.44], [4.54, 7.01, 37.85], [5.09, 11.14, 37.86], [1.34, 9.54, 37.85], [0.48, 7.32, 37.57], [3.67, 9.24, 37.57], [5.61, 8.92, 36.13], [2.95, 11.14, 36.15], [2.42, 7.63, 36.13], [0.47, 11.14, 36.25], [4.52, 6.93, 34.44], [5.19, 11.14, 34.44], [1.33, 9.63, 34.44], [0.5, 7.33, 34.37], [3.69, 9.23, 34.37], [5.6, 8.88, 32.71], [2.99, 11.14, 32.71], [2.41, 7.67, 32.71], [0.49, 11.14, 32.71], [4.53, 6.93, 30.98], [5.18, 11.14, 30.98], [1.33, 9.62, 30.98], [0.5, 7.33, 30.98], [3.7, 9.23, 30.98], [5.56, 8.88, 29.24], [3.03, 11.19, 29.33], [2.43, 7.65, 29.28], [0.48, 11.17, 29.3], [4.52, 6.91, 27.45], [5.15, 11.14, 27.56], [1.42, 9.68, 27.68], [0.5, 7.38, 27.58], [3.74, 9.22, 27.34], [5.77, 8.97, 25.93], [2.96, 11.19, 25.83], [2.31, 7.76, 25.95], [0.55, 11.12, 25.97], [1.34, 1.29, 37.85], [1.9, 5.41, 37.86], [4.53, 3.81, 37.85], [3.67, 1.59, 37.57], [0.48, 3.51, 37.57], [2.42, 3.2, 36.13], [6.14, 5.41, 36.15], [5.61, 1.9, 36.13], [3.67, 5.41, 36.25], [1.33, 1.2, 34.44], [1.99, 5.42, 34.44], [4.52, 3.9, 34.44], [3.69, 1.6, 34.37], [0.5, 3.5, 34.37], [2.41, 3.15, 32.71], [6.19, 5.41, 32.71], [5.6, 1.95, 32.71], [3.68, 5.41, 32.71], [1.33, 1.2, 30.98], [1.99, 5.41, 30.98], [4.52, 3.9, 30.98], [3.69, 1.6, 30.98], [0.5, 3.5, 30.98], [2.48, 3.17, 29.23], [6.16, 5.36, 29.23], [5.52, 2.01, 29.2], [3.7, 5.39, 29.21], [1.38, 1.14, 27.69], [1.95, 5.41, 27.58], [4.53, 4.07, 27.2], [3.69, 1.67, 27.32], [0.46, 3.47, 27.57], [2.22, 3.03, 25.94], [0.08, 5.96, 25.65], [5.74, 1.82, 26.02], [3.36, 5.59, 25.58], [4.54, 18.47, 37.85], [5.09, 22.6, 37.86], [1.34, 21.0, 37.85], [0.48, 18.78, 37.57], [3.67, 20.69, 37.57], [5.61, 20.38, 36.13], [2.95, 22.6, 36.15], [2.42, 19.09, 36.13], [0.47, 22.6, 36.25], [4.52, 18.39, 34.44], [5.19, 22.6, 34.44], [1.33, 21.08, 34.44], [0.5, 18.79, 34.37], [3.69, 20.69, 34.37], [5.6, 20.34, 32.71], [2.99, 22.6, 32.71], [2.41, 19.13, 32.71], [0.49, 22.6, 32.71], [4.53, 18.39, 30.98], [5.18, 22.6, 30.98], [1.33, 21.08, 30.98], [0.5, 18.79, 30.98], [3.7, 20.68, 30.98], [5.61, 20.33, 29.3], [2.99, 22.53, 29.35], [2.35, 19.06, 29.25], [0.47, 22.56, 29.29], [4.59, 18.36, 27.57], [5.1, 22.63, 27.65], [1.36, 21.04, 27.58], [0.55, 18.78, 27.22], [3.7, 20.64, 27.66], [5.55, 20.5, 26.06], [2.9, 22.63, 25.84], [2.64, 19.14, 25.82], [0.45, 22.61, 25.89], [1.34, 12.74, 37.85], [1.9, 16.87, 37.86], [4.53, 15.27, 37.85], [3.67, 13.05, 37.57], [0.48, 14.96, 37.57], [2.42, 14.65, 36.13], [6.14, 16.87, 36.15], [5.61, 13.36, 36.13], [3.67, 16.87, 36.25], [1.33, 12.66, 34.44], [1.99, 16.87, 34.44], [4.52, 15.36, 34.44], [3.69, 13.06, 34.37], [0.5, 14.96, 34.37], [2.41, 14.61, 32.71], [6.19, 16.87, 32.71], [5.6, 13.4, 32.71], [3.68, 16.87, 32.71], [1.33, 12.66, 30.98], [1.99, 16.87, 30.98], [4.52, 15.35, 30.98], [3.69, 13.06, 30.98], [0.5, 14.96, 30.98], [2.35, 14.69, 29.28], [6.24, 16.83, 29.26], [5.57, 13.38, 29.29], [3.69, 16.88, 29.27], [1.4, 12.7, 27.64], [2.04, 16.9, 27.45], [4.52, 15.35, 27.58], [3.73, 13.08, 27.5], [0.54, 14.98, 27.43], [2.45, 14.65, 25.83], [6.16, 16.77, 25.9], [5.7, 13.36, 26.03], [3.74, 16.84, 25.75]], "relaxed_positions_A": [[0.75, 0.17, 6.98], [3.95, 0.98, 6.94], [2.84, 2.27, 8.14], [3.65, 5.79, 8.77], [0.47, 5.08, 9.0], [2.24, 1.22, 9.84], [5.45, 2.1, 9.98], [6.28, 6.23, 10.65], [4.93, 5.06, 11.74], [1.73, 3.84, 12.01], [2.93, 0.02, 12.88], [6.15, 1.25, 13.13], [4.81, 2.42, 14.22], [5.66, 5.95, 14.84], [2.49, 5.07, 15.1], [4.2, 1.25, 15.84], [1.03, 2.13, 16.1], [1.88, 6.24, 16.72], [0.54, 5.07, 17.81], [3.76, 3.84, 18.07], [4.69, 22.82, 18.75], [1.71, 1.34, 19.33], [0.14, 2.39, 20.22], [1.15, 5.9, 21.11], [4.29, 5.97, 21.97], [5.61, 1.05, 21.54], [2.32, 1.43, 22.72], [4.64, 6.68, 23.96], [1.81, 4.86, 24.25], [5.33, 3.49, 23.48], [0.75, 7.81, 6.98], [3.95, 8.62, 6.94], [2.84, 9.91, 8.14], [3.65, 13.43, 8.77], [0.47, 12.72, 9.0], [2.24, 8.86, 9.84], [5.45, 9.74, 9.98], [6.28, 13.87, 10.65], [4.93, 12.7, 11.74], [1.73, 11.48, 12.01], [2.93, 7.66, 12.88], [6.15, 8.89, 13.13], [4.81, 10.06, 14.22], [5.66, 13.59, 14.84], [2.49, 12.71, 15.1], [4.2, 8.89, 15.84], [1.03, 9.77, 16.1], [1.88, 13.87, 16.72], [0.54, 12.71, 17.81], [3.76, 11.48, 18.07], [5.04, 7.72, 18.92], [1.96, 8.88, 19.18], [0.58, 10.09, 20.16], [1.11, 13.72, 20.86], [4.13, 12.84, 20.95], [6.19, 8.87, 21.66], [2.97, 9.3, 22.5], [3.91, 13.95, 22.7], [2.51, 12.97, 24.04], [5.97, 11.61, 23.09], [0.75, 15.45, 6.98], [3.95, 16.26, 6.94], [2.84, 17.55, 8.14], [3.65, 21.07, 8.77], [0.47, 20.36, 9.0], [2.24, 16.5, 9.84], [5.45, 17.38, 9.98], [6.28, 21.51, 10.65], [4.93, 20.34, 11.74], [1.73, 19.12, 12.01], [2.93, 15.3, 12.88], [6.15, 16.53, 13.13], [4.81, 17.69, 14.22], [5.66, 21.23, 14.84], [2.49, 20.35, 15.1], [4.2, 16.53, 15.84], [1.03, 17.41, 16.1], [1.88, 21.51, 16.72], [0.54, 20.35, 17.81], [3.76, 19.12, 18.07], [4.84, 15.3, 18.79], [1.78, 16.6, 19.21], [0.3, 17.7, 20.19], [1.06, 21.26, 20.9], [4.13, 20.17, 21.09], [5.93, 16.43, 21.67], [2.78, 17.16, 22.35], [4.07, 21.42, 22.77], [2.48, 20.93, 24.11], [6.1, 19.02, 23.45], [4.55, 7.02, 37.88], [5.11, 11.15, 37.88], [1.35, 9.55, 37.88], [0.49, 7.33, 37.6], [3.68, 9.24, 37.59], [5.62, 8.93, 36.16], [2.96, 11.15, 36.18], [2.43, 7.64, 36.16], [0.49, 11.15, 36.28], [4.53, 6.94, 34.46], [5.2, 11.15, 34.46], [1.34, 9.63, 34.46], [0.51, 7.34, 34.4], [3.7, 9.24, 34.39], [5.62, 8.89, 32.74], [3.0, 11.15, 32.74], [2.42, 7.68, 32.74], [0.5, 11.15, 32.74], [4.54, 6.94, 31.01], [5.19, 11.15, 31.01], [1.34, 9.63, 31.01], [0.51, 7.34, 31.01], [3.71, 9.23, 31.01], [5.56, 8.91, 29.26], [3.03, 11.21, 29.36], [2.42, 7.64, 29.32], [0.49, 11.18, 29.3], [4.53, 6.91, 27.46], [5.14, 11.14, 27.57], [1.43, 9.68, 27.7], [0.5, 7.39, 27.61], [3.76, 9.2, 27.32], [5.82, 8.97, 25.95], [2.93, 11.15, 25.82], [2.3, 7.76, 25.96], [0.57, 11.12, 26.01], [1.35, 1.29, 37.88], [1.91, 5.42, 37.88], [4.54, 3.82, 37.88], [3.68, 1.6, 37.6], [0.49, 3.51, 37.59], [2.43, 3.2, 36.16], [6.15, 5.42, 36.18], [5.62, 1.91, 36.16], [3.68, 5.42, 36.28], [1.34, 1.21, 34.46], [2.0, 5.42, 34.46], [4.53, 3.91, 34.46], [3.7, 1.61, 34.4], [0.51, 3.51, 34.39], [2.42, 3.16, 32.74], [6.2, 5.42, 32.74], [5.62, 1.95, 32.74], [3.7, 5.42, 32.74], [1.34, 1.21, 31.01], [2.0, 5.42, 31.01], [4.54, 3.9, 31.01], [3.71, 1.61, 31.01], [0.52, 3.5, 31.01], [2.49, 3.19, 29.27], [6.16, 5.36, 29.26], [5.54, 1.99, 29.23], [3.7, 5.4, 29.22], [1.42, 1.16, 27.71], [1.94, 5.42, 27.57], [4.53, 4.08, 27.22], [3.71, 1.73, 27.31], [0.45, 3.46, 27.61], [2.19, 3.11, 25.95], [0.05, 5.97, 25.62], [5.77, 1.84, 26.04], [3.41, 5.61, 25.57], [4.55, 18.48, 37.88], [5.11, 22.61, 37.88], [1.35, 21.01, 37.88], [0.49, 18.79, 37.6], [3.68, 20.7, 37.59], [5.62, 20.39, 36.16], [2.96, 22.61, 36.18], [2.43, 19.1, 36.16], [0.49, 22.61, 36.28], [4.53, 18.39, 34.46], [5.2, 22.61, 34.46], [1.34, 21.09, 34.46], [0.51, 18.79, 34.4], [3.7, 20.7, 34.39], [5.62, 20.35, 32.74], [3.0, 22.61, 32.74], [2.42, 19.14, 32.74], [0.5, 22.61, 32.74], [4.54, 18.4, 31.01], [5.19, 22.61, 31.01], [1.34, 21.09, 31.01], [0.51, 18.79, 31.01], [3.71, 20.69, 31.01], [5.6, 20.38, 29.32], [3.0, 22.51, 29.37], [2.37, 19.07, 29.28], [0.48, 22.58, 29.29], [4.6, 18.38, 27.61], [5.08, 22.64, 27.64], [1.39, 21.04, 27.58], [0.56, 18.78, 27.3], [3.71, 20.65, 27.64], [5.6, 20.49, 26.09], [2.88, 22.7, 25.83], [2.62, 19.09, 25.8], [0.47, 22.63, 25.93], [1.35, 12.75, 37.88], [1.91, 16.88, 37.88], [4.54, 15.28, 37.88], [3.68, 13.06, 37.6], [0.49, 14.97, 37.59], [2.43, 14.66, 36.16], [6.15, 16.88, 36.18], [5.62, 13.37, 36.16], [3.68, 16.88, 36.28], [1.34, 12.67, 34.46], [2.0, 16.88, 34.46], [4.53, 15.36, 34.46], [3.7, 13.07, 34.4], [0.51, 14.97, 34.39], [2.42, 14.62, 32.74], [6.2, 16.88, 32.74], [5.62, 13.41, 32.74], [3.7, 16.88, 32.74], [1.34, 12.67, 31.01], [2.0, 16.88, 31.01], [4.54, 15.36, 31.01], [3.71, 13.07, 31.01], [0.52, 14.96, 31.01], [2.35, 14.7, 29.31], [6.24, 16.83, 29.3], [5.58, 13.37, 29.31], [3.71, 16.88, 29.29], [1.42, 12.72, 27.65], [2.04, 16.9, 27.49], [4.53, 15.34, 27.62], [3.75, 13.09, 27.52], [0.54, 14.99, 27.47], [2.46, 14.7, 25.81], [6.15, 16.8, 25.95], [5.73, 13.36, 26.04], [3.73, 16.84, 25.8]], "largest_force_eV_per_A": 0.056}, "notes_on_the_results": {"warnings": ["The joined cell has rearranged, moving an atom of S in Rb₂S₃ by 1.5 Å, and another search could end elsewhere.", "The crystals have begun to react or mix, and the values include that. These atoms have lost at least half of their shortest bonds to their own crystal, and are bonded to the other: 2 S of Rb₂S₃ (from S to Si)."]}, "run_times": ["structure search with the learned potential PET-MAD and D3 (234 atoms): 447 s on 16 vCPUs (AMD EPYC).", "r²SCAN+rVV10 potentials and edges of a bulk crystal in our DFT code (10 atoms): 9 s on 16 vCPUs (AMD EPYC).", "HSE06 band edges of a bulk crystal in our DFT code (10 atoms): 13 s on 16 vCPUs (AMD EPYC).", "r²SCAN+rVV10 relaxation of a slab in our DFT code, 2 runs (234 atoms): 1,471 to 1,491 s each on 60 vCPUs (AMD EPYC, Intel Xeon).", "r²SCAN+rVV10 single point of a slab in our DFT code, 2 runs (234 atoms): 374 to 452 s each on 60 vCPUs (AMD EPYC, Intel Xeon).", "r²SCAN+rVV10 relaxation of a slab in our DFT code, 3 runs (90 to 144 atoms): 165 to 382 s each on 16 vCPUs (Intel Xeon).", "r²SCAN+rVV10 single point of a slab in our DFT code, 3 runs (90 to 144 atoms): 156 to 485 s each on 16 vCPUs (Intel Xeon)."]}